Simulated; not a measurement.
{"film": "amorphous InGaZnO₄ (cooled at 270 K/ps)", "defect": "an added N₂ molecule", "method": "Plane-wave PAW DFT in our DFT code, at the one k-point (¼, ¼, ¼) and at the film's own fixed lattice. r²SCAN found the structures, with the middle of a smooth cutoff at 330 eV in the searches and then at 540 eV. HSE06, DD-PBE0 and HISS are single points at those structures, at 510 eV. DD-PBE0 has 1/ε∞ = 0.279 of exact exchange, by the film's calculated ε∞, and HISS is a double range-separated hybrid. An even number of electrons was relaxed without spin, and then tested for a lower magnetic state in r²SCAN, but not in the hybrids. \"HSE06, relaxed\" is no single point, but has each structure converged again in HSE06. At each charge DFT relaxed starting structures about the site. Where a first round of those gave a form of the wanted sort, with an even number of electrons, a learned potential proposed more. The lowest form of that sort was taken, which needn't be the lowest in the cell. Where hops were searched, it then settled, step by step, into any lower minimum that it reaches with its charge kept, either over less than 0.2 eV or, if that minimum is no hop away, by a way no higher than its lowest hop. The film wasn't annealed about it. Only whole, neutral N₂ was searched. The first starts lay within about 3.5 Å of the chosen O, and were followed wherever they relaxed to. No dispersion correction was added, which would lower a molecule's energy in the film. Its turning and rattling are treated as harmonic vibrations, which is crude in a wide void. A formation energy counts from the free molecule at rest. A site that has no such form, as one that traps nothing, has no value. Two sites that lead to one form count once. Each quantity is over the sites that have it in all the methods shown, if there are at least four, and a method that lacks over a fifth of its sites isn't shown. Any groups are by the metals about the defect's anion, or for a level or a filling about the O that was taken out.", "film's_making": "The film is modelled by 8 cubic, periodic and stoichiometric cells of 168 atoms, with no surface and no hydrogen of their own. A learned potential cooled each from a melt, at 270 K/ps from 1,900 to 700 K, at no pressure. r²SCAN relaxed the cells to zero pressure, though a cube keeps a shear stress of about 1 GPa, and aged them: it put a vacancy (neutral, and +2) or a proton at each O, or a hydride beside each metal atom, relaxed, undid that and relaxed again, and kept any form that was over 0.04 eV lower with no O–O or metal–metal bond. A wider search can still find lower ones. A sputtered or ALD film isn't made so, and its structure may differ.", "known_errors": {"levels": "At 30 sites of ten such defects in three compositions, r²SCAN's search was repeated with up to twice the starts and other random shakes. Of their 55 forms, 51 kept their energy within 0.05 eV. The other four differed by 0.3 to 0.5 eV (20 to 35% of r²SCAN's mean gap), two each way, so a search can miss a lower form. In cells four times as large, relaxed again in r²SCAN at the lower cutoff and with no new search, 55 formation energies moved by 0.13 eV, and 39 levels by 0.12 (root mean squares; both about 9% of that gap). Those of charged added O, of two holes and of two trapped electrons moved by up to 0.5. At the same structures, 16 r²SCAN levels differed in VASP by 0.04 eV, and 47 formation energies by 0.08 (root mean squares; 3 and 6% of that gap)."}, "lab_check": {"levels": "No energy or level of this defect in an amorphous film was compared with a measurement, so those and their trends with composition are unchecked."}, "density_g/cm³": 5.75, "sites": "8 in 8 cells, each an O that was chosen beside its cell's widest void", "of_which_had_their_hops_searched,_and_so_could_settle_lower": 8, "mean_gap_eV": {"r²SCAN": 1.31, "HSE06": 2.42, "DD-PBE0": 3.4, "HISS": 3.32, "HSE06, relaxed": 2.48}, "the formation energy at charge 0, in eV": {"sites": 8, "mean": {"r²SCAN": 0.51, "HSE06": 0.87, "DD-PBE0": 0.84, "HISS": 0.74, "HSE06, relaxed": 0.87}, "standard_deviation": {"r²SCAN": 0.32, "HSE06": 0.34, "DD-PBE0": 0.33, "HISS": 0.32, "HSE06, relaxed": 0.34}, "least": {"r²SCAN": -0.05, "HSE06": 0.24, "DD-PBE0": 0.22, "HISS": 0.16, "HSE06, relaxed": 0.24}, "most": {"r²SCAN": 0.91, "HSE06": 1.21, "DD-PBE0": 1.14, "HISS": 1.06, "HSE06, relaxed": 1.19}}}